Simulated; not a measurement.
{"formula": "ScZrNi2Sb2", "space_group": "I-42d", "property": "orbital make-up of the electronic states", "method": {"name": "r²SCAN, with Löwdin's projections of the states", "program": "our DFT code", "known_error": "In our tests on 61 crystals, our DFT code and VASP agreed within 0.05 eV on a centre and 1 point on a share nine times in ten, but another choice of orbitals often changes a share by 10 to 60% of itself, and typically moves a centre by 0.1 eV, or by 0.3 for an early metal's d and 0.7 for a metal's p."}, "notes": ["Our DFT code projects the states on free atoms' orbitals, made orthogonal by Löwdin's method, and our own script averages over energy, so counts and shares are approximate.", "A shell's centre is the mean energy of the middle 80% of its filled states, over all its element's atoms, and its marks are the means around their 10% and 90% points. Its count includes its share of the bonds, so a formally empty shell has one too.", "Energies are from the Fermi level, and states are counted down to −12 eV, or −17 for Sc 3d, Zr 4d, Sb 5s and Sb 5p. A shell may have gaps between its marks, so its centre is a mean and needn't be a level. Weight in a distant band can pull a mark far out, and the centre too.", "Densities of states are of both spins, and are converged to about 5%, except beside narrow peaks and in dips. Those at the Fermi level are averaged over about 0.1 eV, so beside a steep edge they take in its tail.", "The rest of the states lies in shells that aren't named, such as most elements' outer s, or in no orbital, as between the atoms. Most metals' empty p shells aren't projected on, so their neighbours' counts and shares take in part of that weight.", "The d shell of Sc is wide enough to take in part of the neighbours' states, so its weight in the filled states and at the Fermi level can be too high.", "These states are calculated without spin–orbit coupling, which would split Sb 5p."], "values": {"filled_shells": {"Sc 3d": {"electrons_per_atom": 2.0, "centre_eV": -3.08, "lower_mark_eV": -6.9, "upper_mark_eV": -1.0}, "Zr 4d": {"electrons_per_atom": 3.2, "centre_eV": -3.38, "lower_mark_eV": -7.1, "upper_mark_eV": -1.2}, "Ni 3d": {"electrons_per_atom": 8.9, "centre_eV": -3.01, "lower_mark_eV": -4.4, "upper_mark_eV": -2.1}, "Sb 5s": {"electrons_per_atom": 1.5, "centre_eV": -11.11, "lower_mark_eV": -11.8, "upper_mark_eV": -8.7}, "Sb 5p": {"electrons_per_atom": 3.8, "centre_eV": -4.5, "lower_mark_eV": -6.3, "upper_mark_eV": -2.1}}, "states_at_the_fermi_level_per_eV_per_atom": 0.4, "mean_states_per_eV_per_atom_in_ranges_from_the_fermi_level": {"−1.5 to 0 eV": 0.12, "−0.3 to 0 eV": 0.34, "0 to 0.3 eV": 0.47, "0 to 1.5 eV": 0.93}, "shares_at_the_fermi_level_percent": {"Zr 4d": 31, "Ni 3d": 29, "Sc 3d": 20, "Sb 5p": 13, "Sb 5s": 1, "the rest": 6}, "states_at_the_fermi_level_per_eV_per_atom_of_its_element": {"Sc 3d": 0.49, "Zr 4d": 0.74, "Ni 3d": 0.35, "Sb 5s": 0.009, "Sb 5p": 0.16}}, "structure": {"cell": {"a": 6.094, "c": 12.187}, "sites": [["Sc", "4a", 0, 0, 0], ["Zr", "4b", 0, 0, 0.5], ["Ni", "8d", 0.2551, 0.25, 0.125], ["Sb", "8c", 0, 0, 0.2475]], "relaxed_in": "r²SCAN", "starting_structure": "a guess, made by putting other elements into another crystal's structure, and relaxing or resizing it with learned potentials"}, "ground_state": {"method": "r²SCAN", "program": "our DFT code", "energy_above_hull_meV_per_atom": 4, "magnetic_order": "none"}, "notes_on_the_results": {"notes": ["Within 1.5 eV of the Fermi level the density of states, per eV and atom and averaged over about 0.1 eV, is highest (1.62) at +1.20 eV. Unaveraged, it is under 0.002, as in a gap or a very light band, from about −1.28 to −0.68 eV."]}, "run_times": {"this_property": ["Our DFT code, r²SCAN single point with density of states (12 atoms, 7×7×7 k-mesh, 12×12×12 k-mesh for the density of states): 51 s on 16 vCPUs (AMD EPYC)."]}}